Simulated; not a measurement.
{"formula": "Sb8Se9", "space_group": "R-3m", "property": "orbital make-up of the electronic states", "method": {"name": "r²SCAN+rVV10, with Löwdin's projections of the states", "program": "our DFT code", "known_error": "In our tests on 61 crystals, our DFT code and VASP agreed within 0.05 eV on a centre and 1 point on a share nine times in ten, but another choice of orbitals often changes a share by 10 to 60% of itself, and typically moves a centre by 0.1 eV, or by 0.3 for an early metal's d and 0.7 for a metal's p."}, "notes": ["Our DFT code projects the states on free atoms' orbitals, made orthogonal by Löwdin's method, and our own script averages over energy, so counts and shares are approximate.", "A shell's centre is the mean energy of the middle 80% of its filled states, over all its element's atoms, and its marks are the means around their 10% and 90% points. Its count includes its share of the bonds, so a formally empty shell has one too.", "Energies are from the Fermi level, and states are counted down to −17 eV. A shell may have gaps between its marks, so its centre is a mean and needn't be a level. Weight in a distant band can pull a mark far out, and the centre too.", "Densities of states are of both spins, and are converged to about 5%, except beside narrow peaks and in dips. Those at the Fermi level are averaged over about 0.1 eV, so beside a steep edge they take in its tail.", "The rest of the states lies in shells that aren't named, such as most elements' outer s, or in no orbital, as between the atoms.", "These states are calculated without spin–orbit coupling, which would split Sb 5p and Se 4p."], "caution": "The crystal's structure or ground state is in some doubt; see the notes after the results.", "values": {"filled_shells": {"Sb 5s": {"electrons_per_atom": 1.9, "centre_eV": -8.94, "lower_mark_eV": -12.6, "upper_mark_eV": -2.0}, "Sb 5p": {"electrons_per_atom": 2.6, "centre_eV": null, "lower_mark_eV": null, "upper_mark_eV": -1.5}, "Se 4p": {"electrons_per_atom": 4.4, "centre_eV": -3.39, "lower_mark_eV": -6.7, "upper_mark_eV": -1.2}}, "states_at_the_fermi_level_per_eV_per_atom": 0.025, "mean_states_per_eV_per_atom_in_ranges_from_the_fermi_level": {"−1.5 to 0 eV": 0.37, "−0.3 to 0 eV": 0.06, "0 to 0.3 eV": 0.018, "0 to 1.5 eV": 0.41}, "shares_at_the_fermi_level_percent": {"Sb 5p": 64, "Se 4p": 18, "Sb 5s": 7, "the rest": 10}, "states_at_the_fermi_level_per_eV_per_atom_of_its_element": {"Sb 5s": 0.004, "Sb 5p": 0.035, "Se 4p": 0.009}}, "structure": {"cell": {"a": 4.062, "c": 99.139}, "sites": [["Sb", "6c", 0, 0, 0.1152], ["Sb", "6c", 0, 0, 0.1748], ["Sb", "6c", 0, 0, 0.3521], ["Sb", "6c", 0, 0, 0.4111], ["Se", "3a", 0, 0, 0], ["Se", "6c", 0, 0, 0.0624], ["Se", "6c", 0, 0, 0.2368], ["Se", "6c", 0, 0, 0.2991], ["Se", "6c", 0, 0, 0.4641]], "relaxed_in": "r²SCAN+rVV10", "starting_structure": "a guess, made by putting other elements into another crystal's structure, and relaxing or resizing it with learned potentials"}, "ground_state": {"method": "r²SCAN+rVV10", "program": "our DFT code", "energy_above_hull_meV_per_atom": 21, "magnetic_order": "none"}, "notes_on_the_results": {"notes": ["Part of Sb 5p lies far down, among the s bands, which pull its lower mark down to −10.4 eV, and can pull its centre too, which comes out at −4.16 eV, so neither is given as a value.", "Within 1.5 eV of the Fermi level the density of states, per eV and atom and averaged over about 0.1 eV, is highest (0.93) at +1.45 eV. Within 1.5 eV of the Fermi level it is lowest (0.016) at +0.15 eV.", "The remaining notes are on the crystal's structure and ground state.", "The ground state's bands, in r²SCAN+rVV10, touch or overlap only slightly, and that functional can close a real gap."]}, "run_times": {"this_property": ["Our DFT code, r²SCAN+rVV10 single point with density of states (17 atoms, 10×10×10 k-mesh, 19×19×19 k-mesh for the density of states): 5.0 min on 16 vCPUs (AMD EPYC)."]}}